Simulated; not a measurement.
{"formula": "Fr2GaF5", "space_group": "P4/mmm", "property": "effective masses", "method": {"name": "r²SCAN without spin–orbit coupling or phonons, as the bare bands' conductivity masses, averaged over each edge's carriers at 300 K", "program": "The DFT code and BoltzTraP2 26.3.1"}, "notes": ["A carrier's mass is the harmonic mean over directions.", "The distance to the next band is the least at one k-point, among the states within 0.1 eV of the edge.", "A density-of-states mass gives the effective density of states at 300 K, and can lie under the conductivity mass where a band isn't parabolic.", "Spin–orbit coupling on its heavy atoms can change the masses markedly.", "The remaining notes are on the crystal's structure and ground state.", "Nearly all the compounds of Fr from which the hull is built are copies of like elements' compounds, so a missing competing phase is likelier than usual.", "The gap of a halide in r²SCAN is typically 25 to 35% too narrow, by our tests.", "With spin–orbit coupling a gap in r²SCAN is usually too narrow, so it needn't be nearer the real one than the gap without."], "caution": "Some of these results are doubtful; see the notes after them.", "values": {"electron_mass_mₑ": 0.5, "electron_masses_by_direction_mₑ": {"in the ab plane": 0.47, "along c": 0.56}, "electron_density_of_states_mass_mₑ": 0.5, "effective_density_of_conduction_states_at_300_K_per_cm3": 8.8e+18, "conduction_bottom_at": "Γ", "distance_to_the_next_conduction_band_eV": 2.05, "hole_mass_mₑ": 5.7, "hole_masses_by_direction_mₑ": {"in the ab plane": 6.1, "along c": 5.0}, "hole_density_of_states_mass_mₑ": 4.5, "effective_density_of_valence_states_at_300_K_per_cm3": 2.4e+20, "valence_top_at": "M", "distance_to_the_next_valence_band_eV": 0.15}, "structure": {"cell": {"a": 6.734, "c": 4.03}, "sites": [["Fr", "2e", 0, 0.5, 0.5], ["Ga", "1a", 0, 0, 0], ["F", "1b", 0, 0, 0.5], ["F", "4j", 0.1963, 0.1963, 0]], "relaxed_in": "r²SCAN", "starting_structure": "a guess, made by putting other elements into another crystal's structure, with its cell estimated from like compounds, by learned potentials and a fit to DFT's volumes"}, "ground_state": {"method": "r²SCAN", "program": "dft", "energy_above_hull_meV_per_atom": 0, "magnetic_order": "none"}, "notes_on_the_results": {"notes": ["With spin–orbit coupling the valence top is at Γ, so the holes' masses may differ from these."], "on_the_method": {"known_error": "We have no test on bands as narrow as its holes', whose masses depend strongly on the functional, and whose real carriers often hop as small polarons, while in our tests the electrons' masses of 12 semiconductors were 8% off HSE06's."}}, "run_times": {"this_property": ["r²SCAN single point with band energies, 3 runs (8 atoms, 48 k-points): from 4 s (bands at 40 k-points) to 7 s (bands at 51 k-points) on 4 vCPUs (AMD EPYC), summing to 15 s.", "r²SCAN single point with band energies, 3 runs (8 atoms, 48 k-points): from 10 s to 19 s (both of those: bands at 320 k-points) on 16 vCPUs, summing to 42 s.", "BoltzTraP2, band interpolation and Boltzmann transport (8 atoms, 8 bands, 250 irreducible k-points): 14 s on 4 vCPUs (AMD EPYC).", "Together these used 13 vCPU-minutes."]}}